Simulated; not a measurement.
{"reaction": "Hf(MeCp)2(CH3)2 + cyclo[OSiH2OSiH2] → Hf(OSiH2OSiH2(cyclo[C(CH3)CHCHCHCH]))(MeCp)(CH3)2", "site": "cyclo[OSiH2OSiH2] stands for a siloxane ring of two Si. The surface is silica.", "what": "Exchange, which opens the ring. It breaks Hf–C and Si–O, and makes Hf–O and Si–C.", "abbreviations": {"MeCp": "methylcyclopentadienyl, C6H7"}, "about": "In area-selective deposition, unwanted growth often starts at a few sites or flaws of the surface that should stay bare. This is one first reaction at such a site, of a precursor, a fragment of one, an inhibitor, a co-reactant or a by-product. The second reactant is a small molecule that stands for one site of a surface, and its other groups only cap the bonds that would go on into the solid. It's free in the gas, so it lacks the solid's stiffness, crowding and neighbouring sites, and a cap that bends round and binds can set a value or a trend. Each molecule is taken as a monomer, though some dimerise, as many of Al's do. The entropies and rates are those of two free molecules, so they don't give a chance of sticking to a surface. The reaction was listed by rule, so the same pair may react faster in another way, and its molecules may never have been made. A complex may be held by a cap, and needn't be the lowest. Formulas show which atoms were joined at the start, and no multiple bonds.", "method": {"program": "PySCF 2.15.1, in Gaussian basis sets with density fitting. Elements beyond Kr have scalar-relativistic core potentials, and lighter ones no relativity.", "search": "The learned potential OrbMol-v2 searched each molecule's shapes, conformers and spins. It sought the path from random guesses with the bonds half made, and by drawing the free molecules together, and followed each saddle down on both sides. Isomers of one complex are taken to interconvert freely.", "structures": "The lowest few forms of each molecule and the lowest path's saddles were relaxed in ωB97X-D3(BJ), in def2-TZVP with def2-SVP on C and H. So were that path's intermediates, and the reactants' complex and the deepest one where the potential binds them by over 34 kJ/mol, in one whole spin. That functional also gave the harmonic vibrations (by finite differences), the dipoles, the Mayer bond orders and the Hirshfeld charges, whose free atoms are spherical, spin-restricted Hartree–Fock ones.", "energies": "Single points on those structures in def2-TZVPD, with no counterpoise correction. ωB97M-V is the main method, and each molecule has the spin that is lowest in it. Open shells are unrestricted, and so is a singlet saddle, pair's complex or molecule with a partly filled d shell, where ωB97X-D3(BJ) finds that lower. Those states were tested for stability only in that functional, from which the others start. The d⁰ molecules of Cr, Ru and Os were tested too, unless a doubt says otherwise, but are taken as open shells only where all four functionals prefer that by 8 kJ/mol or more, since exact exchange favours it. Other singlet molecules are restricted and untested. r²SCAN has no exact exchange, and usually puts barriers too low. Spin–orbit coupling is left out, but for the levels of free O, OH and halogen atoms, which are from separate first-order PBE0 runs in our DFT code.", "thermal_terms": "Ideal gases at 1 bar, of rigid rotors with unscaled harmonic vibrations, each in one conformer. The entropy of modes under about 100 cm⁻¹ is damped by Grimme's formula. All the methods share these terms.", "rates": "Transition-state theory from the free reactants over each saddle, with Eckart's tunnelling. That is in series with their meeting, as hard spheres 5 Å across, and with the products' parting, by detailed balance with such a meeting (or for a single product, with its falling apart at kT/h). They're forward rates, in the limit of high pressure, with any complex in a steady state. An error of 10 kJ/mol changes one eightfold at 300 °C. The shared entropies' error can be tenfold too, and isn't in the spread."}, "known_errors": ["Against measurements on small molecules, ωB97M-V missed three of our five marks. Its reaction enthalpies are off by 7 kJ/mol on average (8%) in 27 cases with no transition metal, which passed, and by 20 (24%) in 14 with one, which missed. Its 16 rates of abstraction are off threefold on average, which passed. Its 12 other rates are off twentyfold, and their changes between like cases by 106%, which missed. The worst are its only two of transition metals: Ti(NMe2)4 with NH3 is ten million times too slow, for no known reason, and Fe(CO)4 with H2, which changes spin, 20,000 times too fast. Its 20 activation energies are off by 7 kJ/mol (42%), which missed. In that order CCSD(T), which lacks that Ti case, is off by 6%, 16%, elevenfold, eightfold and 21%. Four more cases have no calculated rate. Nearly all the rates are of silanes and germanes, and none is of Mo, W, Ru, Rh or Ir, nor of an exchange between centres, a silylation, an addition to an oxo or a transfer of O.", "In 47 random cases with a rate, most of them small, a separate search from other random starts gave one over ten times higher in 1 (2%), by 300,000 times, and over ten times lower in 2.", "DFT refines only the potential's lowest saddle for a stage, unless that fails. ", "No site's model was checked against a measurement on a surface. So a small difference between two sites may be chance."], "molecules": {"Hf(MeCp)2(CH3)2": {"spin": "singlet", "reacting_bonds": ["Hf–C 2.49 Å, order 0.36; summed over that group's 5 donor atoms, 1.62"], "charges_e": ["Hf +0.53"], "dipole_D": 1.94, "symmetry_number": 2}, "cyclo[OSiH2OSiH2]": {"spin": "singlet", "reacting_bonds": ["Si–O 1.68 Å, order 1.06"], "charges_e": ["Si +0.50"], "dipole_D": 0.0, "symmetry_number": 4}, "Hf(OSiH2OSiH2(cyclo[C(CH3)CHCHCHCH]))(MeCp)(CH3)2": {"spin": "singlet", "reacting_bonds": ["Hf–O 1.96 Å, order 0.94", "Si–C 1.90 Å, order 0.86"], "charges_e": ["Hf +0.68", "Si +0.40"], "dipole_D": 1.69, "symmetry_number": 1}}, "the_parted_bond_in_the_product": "Hf–C 4.16 Å, order 0.02", "reaction_enthalpy_at_298_K_kJ_mol": {"ωB97M-V": -51.1, "PW6B95-D3(BJ)": -40.2, "PBE0-D3(BJ)": -58.2, "r²SCAN-D4": -59.3, "range": "19.1 kJ/mol, 37% of their mean size", "signs": "agree"}, "of_which_zero_point_kJ_mol": -4.2, "reaction_entropy_at_298_K_J_mol_K": -124.7, "ωB97M-V_reaction_free_energy_at_1_bar_kJ_mol": {"100 °C": -2.7, "200 °C": 12.4, "300 °C": 27.6, "400 °C": 43.0}, "paths": [{"whole_spin": "singlet", "tries": 208, "path": "The lowest found. A lower one may exist.", "stages": [{"saddle_between": "the reactants' complex and the product, by descents on the potential, whose saddle is like this one", "imaginary_mode_cm-1": "146i", "enthalpy_over_the_free_reactants_at_298_K_kJ_mol": {"ωB97M-V": 78.6, "PW6B95-D3(BJ)": 79.8, "PBE0-D3(BJ)": 72.7, "r²SCAN-D4": 71.0, "range": "8.8 kJ/mol, 12% of their mean size", "signs": "agree"}, "of_which_zero_point_kJ_mol": 1.9, "entropy_at_298_K_J_mol_K": -181.9, "parting": ["Hf–C 2.57 Å, order 0.37; summed over that group's 5 donor atoms, 0.65", "Si–O 1.90 Å, order 0.57"], "forming": ["Hf–O 2.12 Å, order 0.53", "Si–C 2.10 Å, order 0.61"], "charge_on_the_first_reactants_atoms_e": 0.21, "structure_Å": "Hf 0.00 0.00 0.00; C 0.16 -2.24 -0.06; H -0.59 -2.86 -0.57; H 1.12 -2.46 -0.55; H 0.25 -2.62 0.98; C 2.17 -0.04 0.63; H 2.76 -0.62 -0.10; H 2.70 0.93 0.76; H 2.25 -0.58 1.59; C -3.13 2.94 3.12; H -3.89 3.22 2.37; H -3.66 2.49 3.98; H -2.64 3.86 3.47; C -2.11 1.96 2.55; C -1.23 1.19 3.43; H -1.55 0.71 4.35; C 0.04 1.15 2.90; H 0.90 0.63 3.30; C 0.03 1.95 1.67; H 0.91 2.24 1.10; C -1.25 2.45 1.48; H -1.58 3.13 0.70; C 1.28 -1.31 -3.05; H 2.25 -1.41 -2.56; H 0.74 -2.26 -2.96; H 1.46 -1.12 -4.13; C 0.48 -0.18 -2.47; C -0.93 -0.14 -2.31; H -1.62 -0.96 -2.52; C -1.30 1.13 -1.79; H -2.31 1.45 -1.54; C -0.11 1.88 -1.62; H -0.04 2.90 -1.24; C 0.99 1.07 -2.03; H 2.04 1.36 -2.02; O -4.01 -1.09 1.47; Si -2.72 -1.78 0.78; H -2.91 -2.12 -0.65; H -2.17 -2.92 1.54; O -1.85 -0.35 0.97; Si -3.38 0.51 1.72; H -3.86 1.32 0.58; H -4.22 0.70 2.94"}]}], "rates": {"°C": [100, 200, 300, 400], "log10_rate_constant_cm3_per_molecule_and_s": {"ωB97M-V": [-27.0, -24.5, -22.9, -21.7], "PW6B95-D3(BJ)": [-27.1, -24.6, -23.0, -21.8], "PBE0-D3(BJ)": [-26.1, -23.8, -22.3, -21.2], "r²SCAN-D4": [-25.9, -23.7, -22.2, -21.1], "range": [1.2, 0.9, 0.8, 0.7]}, "ωB97M-V_log10_chance_per_collision": [-17.4, -15.0, -13.4, -12.2], "ωB97M-V_limited_at_300_°C_by": "a saddle", "ωB97M-V_tunnelling_factor_at_the_highest_saddle": [1.0, 1.0, 1.0, 1.0]}, "doubts": ["Some of these results are doubtful; see the notes after them."], "notes_on_the_results": {"doubts": ["On the potential the singlet saddle's descent towards the reactants stops in a strained form, about 77 kJ/mol over them. The way between the two wasn't sought, so the barrier may be higher."]}, "run_times": ["search over shapes, conformers and spins, with the learned potential OrbMol-v2, 2 runs (35 to 43 atoms): 327 to 415 s each on 16 vCPUs (AMD EPYC).", "ωB97X-D3(BJ) relaxations and vibrations, and single points in four functionals, in PySCF (35 atoms): 4,568 s on 16 vCPUs (AMD EPYC).", "search over shapes, conformers and spins, with the learned potential OrbMol-v2 (8 atoms): 16 s on 4 vCPUs (AMD EPYC).", "ωB97X-D3(BJ) relaxations and vibrations, and single points in four functionals, in PySCF (8 atoms): 87 s on 8 vCPUs (AMD EPYC).", "ωB97X-D3(BJ) relaxations and vibrations, and single points in four functionals, in PySCF (43 atoms): 8,512 s on 32 vCPUs (AMD EPYC).", "search for a reaction's path, with the learned potential OrbMol-v2 (43 atoms): 9,507 s on 16 vCPUs (AMD EPYC).", "ωB97X-D3(BJ) saddle search and vibrations, and single points in four functionals, in PySCF (43 atoms): 9,731 s on 32 vCPUs (Intel Xeon).", "search for a reaction's path, with the learned potential OrbMol-v2 (43 atoms): 1,886 s on 32 vCPUs (Intel Xeon)."]}